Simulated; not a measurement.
{"material": "I-4 ZnIn₂Se₄(100) on P4/nmm CaHI(001)", "family": "junctions of semiconductors and insulators", "design": {"substrate": "CaHI", "film": "ZnIn2Se4", "fit": 1}, "method": "One abrupt interface between two stoichiometric slabs in vacuum, at 0 K, with the film strained to the substrate. Indices are on the axes of each space group's standard setting. Each crystal was relaxed beforehand in r²SCAN+rVV10 in VASP. The learned potential PET-MAD ranked its faces and endings, and with D3 chose the arrangement, and but for magnetic metals and some other magnets set the film's thinning and inner displacements and each slab's far face, which DFT holds as they are. r²SCAN+rVV10 in our DFT code (PAW, 480 eV, dipole correction) relaxed up to 6 Å on each side of the interface, and the same atoms of each slab alone, for up to three pairs of endings. The values are those of the pair with the highest work of separation less the cost of its two cuts, which is the potential's less what the bare slabs gain in DFT. Band edges are those of the unstrained bulk crystals in HSE06, plus any spin–orbit shift from r²SCAN in VASP, lined up by the atoms' potentials in each slab's middle, and followed to the interface along any field there.", "check_against_measurements": {"summary": "The valence offsets were compared with published measurements on 103 pairs, whatever face was measured, and the conduction offsets on 40, many of them derived from measured gaps. They were 0.91 and 0.93 eV off (root mean square). Half of the valence offsets were within 0.38 eV, but 19 missed by over 1 eV, and the worst by 3.9 eV. Sorted afterwards, those with a face that is said to be made neutral by a partly filled plane, or with a warning of a field, did no better than predicting no change, and those with a gap of over 6 eV were about 1.2 eV off. The work and the dipole are unchecked. About a fifth of the library was added after this comparison: most of its magnets, ordered alloys and semimetals, every crystal of over 24 atoms, and those with Pr, Nd or a noble gas.", "properties": {"valence offset": {"bar": "missed, with a mean error in a change of 0.92 eV, against a bar of 0.35 and 1.76 for predicting no change", "least_change_taken_as_resolved": "0.95 eV"}, "conduction offset": {"bar": "missed, with a mean error in a change of 0.70 eV, against a bar of 0.35 and 1.42 for predicting no change", "least_change_taken_as_resolved": "0.95 eV"}}}, "known_limit": "Our DFT code often warns that a k-mesh, which is shifted off Γ, lacks the crystal's symmetry. For 107 bulk crystals with that warning, the HSE06 gaps were within 0.1 eV of VASP's. Its effect on the slabs is untested.", "warnings": ["Nothing tests how far the two crystals would react in time, or whether this interface could be grown. Other faces, endings or oxygen contents can give very different values."], "caution": "Some of these results are doubtful; see the notes after them.", "substrate": {"formula": "CaHI", "space_group": "P4/nmm", "lattice_lengths_A": [4.012, 4.012, 8.758], "face": "(001)", "cells_in_the_ending": 1, "outer_planes_before_relaxing": "I, Ca at 1.6 Å, H₂ at 2.8 Å", "on_the_relaxed_bare_face": "each element's outermost atom lies at a depth of 0.0 Å for I, 1.6 Å for Ca and 2.8 Å for H", "hse06_gap_eV": 3.91, "r2scan_rvv10_gap_without_spin_orbit_coupling_eV": 3.6, "spin_orbit_coupling_included": true, "bare_ionisation_energy_eV": 6.6, "bare_electron_affinity_eV": 2.68}, "film": {"formula": "ZnIn2Se4", "space_group": "I-4", "lattice_lengths_A": [5.704, 5.704, 11.548], "face": "(100)", "cells_in_the_ending": 1, "outer_planes_before_relaxing": "Se₂, ZnIn₂ at 1.6 Å, Se₃ at 3.0 Å (the cut goes through a plane of Se₃, and leaves it partly filled, with Se₂)", "on_the_relaxed_bare_face": "each element's outermost atom lies at a depth of 0.0 Å for Se, 1.3 Å for In and 2.0 Å for Zn", "note": "The lattice lengths are the unstrained crystal's, and the bare levels the strained film's.", "hse06_gap_eV": 1.82, "r2scan_rvv10_gap_without_spin_orbit_coupling_eV": 1.47, "spin_orbit_coupling_included": true, "bare_ionisation_energy_eV": 6.76, "bare_electron_affinity_eV": 4.95}, "fit": "1 cell of ZnIn₂Se₄(100) on 4 of CaHI(001), with [010] along [110], in 64.4 Å² and 128 atoms; the film is strained by −0.5% and −1.7% in the plane and +1.5% along its normal", "values": {"valence_offset_eV": -0.16, "conduction_offset_eV": -2.26, "work_of_separation_J_per_m2": 0.16, "shortest_distance_across_A": 3.81, "interface_dipole_eV": 0.0, "alignment": "staggered (type II), with the lower conduction edge in ZnIn₂Se₄ and the higher valence edge in CaHI"}, "standard_errors": {}, "definitions": {"valence_offset_eV": "The film's valence edge less the substrate's.", "conduction_offset_eV": "The film's conduction edge less the substrate's.", "work_of_separation_J_per_m2": "The energy to part the interface into two relaxed slabs, with the film still strained.", "shortest_distance_across_A": "The shortest distance between an atom of the substrate and one of the film.", "interface_dipole_eV": "How far joining raises the film's levels against the substrate's, from where a common vacuum level puts them."}, "search": ["the learned potential PET-MAD, with D3's dispersion, relaxed 32 placings, and has a work of separation of 0.20 J/m² for this one", "CaHI ends, before relaxing and in one cell of its face, in I, Ca at 1.6 Å, H₂ at 2.8 Å", "ZnIn₂Se₄ ends, before relaxing and in one cell of its face, in Se₂, ZnIn₂ at 1.6 Å, Se₃ at 3.0 Å (the cut goes through a plane of Se₃, and leaves it partly filled, with Se₂)"], "other_endings": [], "bonding": "shortest distance across 3.81 Å (Se–I, the film's atom first); contacts within 1.17 times their covalent radii and 0.7 Å of both atoms' shortest: none", "structure": {"cell_A": [[4.012, 4.012, 0.0], [-8.023, 8.023, 0.0], [0.0, 0.0, 64.0]], "symbols": "I Ca H H Ca I I Ca H H Ca I I Ca H H Ca I I Ca H H Ca I I Ca H H Ca I I Ca H H Ca I I Ca H H Ca I I Ca H H Ca I I Ca H H Ca I I Ca H H Ca I I Ca H H Ca I I Ca H H Ca I Se Se Zn In In Se Se Se Se Zn In In Se Se Se Se Zn In In Se Se Se Se Zn In In Se Se Se Se Zn In In Se Se Se Se Zn In In Se Se Se Se Zn In In Se Se Se Se Zn In In Se Se", "substrate_atoms": 72, "positions_from_the_learned_potential_A": [[-2.0, 4.01, 7.28], [-4.01, 6.02, 8.88], [-4.01, 4.01, 10.09], [-2.01, 6.02, 10.09], [-2.01, 4.01, 11.3], [-4.01, 6.02, 12.87], [-2.01, 4.01, 16.06], [-4.01, 6.02, 17.63], [-4.01, 4.01, 18.84], [-2.01, 6.02, 18.84], [-2.01, 4.01, 20.06], [-4.01, 6.02, 21.63], [-2.01, 4.01, 24.82], [-4.02, 6.02, 26.4], [-0.0, 8.02, 27.58], [-2.0, 6.02, 27.58], [-2.0, 4.01, 28.78], [-3.99, 6.0, 30.34], [-2.0, 8.02, 7.28], [-4.01, 10.03, 8.88], [-4.01, 8.02, 10.09], [-2.01, 10.03, 10.09], [-2.01, 8.02, 11.3], [-4.01, 10.03, 12.87], [-2.01, 8.02, 16.06], [-4.01, 10.03, 17.63], [-4.01, 8.02, 18.84], [-6.02, 6.02, 18.84], [-2.01, 8.02, 20.06], [-4.01, 10.03, 21.63], [-2.01, 8.02, 24.82], [-4.01, 10.03, 26.41], [-4.01, 8.02, 27.6], [-2.01, 10.03, 27.6], [-2.0, 8.02, 28.83], [-4.03, 10.03, 30.33], [-6.01, 8.02, 7.28], [0.0, 2.0, 8.88], [-8.02, 8.02, 10.09], [2.0, 2.01, 10.09], [-6.02, 8.02, 11.3], [0.0, 2.01, 12.87], [-6.02, 8.02, 16.06], [0.0, 2.01, 17.63], [0.0, 0.0, 18.84], [2.01, 2.01, 18.84], [-6.02, 8.02, 20.06], [0.0, 2.01, 21.63], [-6.02, 8.02, 24.82], [0.0, 2.0, 26.39], [0.0, 0.0, 27.58], [2.0, 2.0, 27.58], [-6.03, 8.03, 28.85], [-0.03, 2.03, 30.35], [2.01, 4.01, 7.28], [0.0, 6.02, 8.88], [0.0, 4.01, 10.09], [2.0, 6.02, 10.09], [2.01, 4.01, 11.3], [0.0, 6.02, 12.87], [2.01, 4.01, 16.06], [0.0, 6.02, 17.63], [0.0, 4.01, 18.84], [-2.01, 2.01, 18.84], [2.01, 4.01, 20.06], [0.0, 6.02, 21.63], [2.01, 4.01, 24.82], [-0.0, 6.02, 26.38], [-0.0, 4.01, 27.56], [2.0, 6.02, 27.56], [2.0, 4.01, 28.78], [0.02, 6.0, 30.35], [2.17, 3.96, 56.72], [-2.02, 4.25, 56.67], [-1.95, 5.52, 54.74], [1.96, 2.6, 54.65], [-2.05, 2.12, 55.36], [-4.1, 6.02, 53.74], [-3.76, 10.11, 53.63], [0.07, 5.84, 53.5], [-0.16, 2.07, 53.4], [-7.97, 8.04, 52.09], [-3.97, 4.0, 52.09], [-3.97, 8.02, 52.09], [1.93, 4.01, 50.84], [-1.76, 4.12, 50.72], [-6.07, 7.84, 50.58], [-1.96, 8.13, 50.46], [-1.97, 6.03, 49.2], [-5.97, 10.03, 49.2], [-1.96, 2.01, 49.21], [-4.09, 6.02, 47.95], [-3.77, 10.13, 47.83], [-0.05, 5.84, 47.69], [0.04, 2.12, 47.56], [-7.99, 8.03, 46.3], [-3.96, 4.02, 46.3], [-3.97, 8.03, 46.31], [1.93, 4.01, 45.06], [-1.76, 4.12, 44.93], [-6.07, 7.84, 44.79], [-1.96, 8.13, 44.67], [-1.97, 6.03, 43.41], [-5.97, 10.03, 43.41], [-1.96, 2.01, 43.42], [-4.09, 6.02, 42.16], [-3.77, 10.13, 42.04], [-0.05, 5.84, 41.9], [0.04, 2.12, 41.77], [-7.99, 8.03, 40.51], [-3.96, 4.02, 40.51], [-3.97, 8.03, 40.52], [1.93, 4.01, 39.27], [-1.76, 4.12, 39.14], [-6.07, 7.84, 39.0], [-1.95, 8.14, 38.87], [-1.95, 6.01, 37.64], [-5.96, 10.04, 37.63], [-1.95, 2.01, 37.64], [-4.02, 6.22, 36.34], [-3.79, 10.02, 36.23], [-0.02, 5.8, 36.08], [0.04, 2.13, 35.97], [-7.52, 8.0, 34.97], [-0.53, 8.11, 35.09], [-4.09, 8.11, 34.4], [-6.21, 8.1, 33.06], [-1.92, 7.89, 33.04]], "relaxed_positions_A": [[-2.0, 4.01, 7.28], [-4.01, 6.02, 8.88], [-4.01, 4.01, 10.09], [-2.01, 6.02, 10.09], [-2.01, 4.01, 11.3], [-4.01, 6.02, 12.87], [-2.01, 4.01, 16.06], [-4.01, 6.02, 17.63], [-4.01, 4.01, 18.84], [-2.01, 6.02, 18.84], [-2.01, 4.01, 20.06], [-4.01, 6.02, 21.63], [-2.01, 4.01, 24.82], [-4.01, 6.02, 26.38], [-0.0, 8.02, 27.58], [-2.0, 6.02, 27.58], [-2.0, 4.01, 28.76], [-3.99, 6.01, 30.35], [-2.0, 8.02, 7.28], [-4.01, 10.03, 8.88], [-4.01, 8.02, 10.09], [-2.01, 10.03, 10.09], [-2.01, 8.02, 11.3], [-4.01, 10.03, 12.87], [-2.01, 8.02, 16.06], [-4.01, 10.03, 17.63], [-4.01, 8.02, 18.84], [-6.02, 6.02, 18.84], [-2.01, 8.02, 20.06], [-4.01, 10.03, 21.63], [-2.01, 8.02, 24.82], [-4.01, 10.03, 26.38], [-4.01, 8.02, 27.59], [-2.01, 10.03, 27.59], [-2.0, 8.02, 28.79], [-4.03, 10.03, 30.34], [-6.01, 8.02, 7.28], [0.0, 2.0, 8.88], [-8.02, 8.02, 10.09], [2.0, 2.01, 10.09], [-6.02, 8.02, 11.3], [0.0, 2.01, 12.87], [-6.02, 8.02, 16.06], [0.0, 2.01, 17.63], [0.0, 0.0, 18.84], [2.01, 2.01, 18.84], [-6.02, 8.02, 20.06], [0.0, 2.01, 21.63], [-6.02, 8.02, 24.82], [0.0, 2.0, 26.37], [0.0, 0.0, 27.59], [2.0, 2.0, 27.58], [-6.02, 8.03, 28.8], [-0.03, 2.02, 30.36], [2.01, 4.01, 7.28], [0.0, 6.02, 8.88], [0.0, 4.01, 10.09], [2.0, 6.02, 10.09], [2.01, 4.01, 11.3], [0.0, 6.02, 12.87], [2.01, 4.01, 16.06], [0.0, 6.02, 17.63], [0.0, 4.01, 18.84], [-2.01, 2.01, 18.84], [2.01, 4.01, 20.06], [0.0, 6.02, 21.63], [2.01, 4.01, 24.82], [-0.0, 6.02, 26.36], [-0.0, 4.01, 27.57], [2.0, 6.02, 27.57], [2.0, 4.01, 28.77], [0.02, 6.01, 30.36], [2.17, 3.96, 56.74], [-2.02, 4.25, 56.69], [-1.95, 5.52, 54.76], [1.96, 2.6, 54.68], [-2.05, 2.12, 55.38], [-4.1, 6.02, 53.77], [-3.76, 10.11, 53.65], [0.06, 5.84, 53.52], [-0.16, 2.07, 53.42], [-7.97, 8.04, 52.11], [-3.98, 4.0, 52.12], [-3.97, 8.02, 52.12], [1.92, 4.01, 50.87], [-1.77, 4.12, 50.74], [-6.07, 7.85, 50.6], [-1.97, 8.14, 50.48], [-1.98, 6.03, 49.22], [-5.97, 10.04, 49.22], [-1.97, 2.01, 49.23], [-4.09, 6.02, 47.97], [-3.77, 10.13, 47.85], [-0.05, 5.84, 47.71], [0.04, 2.12, 47.58], [-7.99, 8.03, 46.33], [-3.97, 4.02, 46.32], [-3.97, 8.03, 46.34], [1.92, 4.01, 45.08], [-1.77, 4.12, 44.95], [-6.07, 7.85, 44.81], [-1.97, 8.14, 44.69], [-1.98, 6.03, 43.43], [-5.97, 10.04, 43.43], [-1.97, 2.01, 43.44], [-4.09, 6.02, 42.18], [-3.77, 10.13, 42.06], [-0.05, 5.84, 41.92], [0.04, 2.12, 41.79], [-7.99, 8.03, 40.54], [-3.97, 4.02, 40.54], [-3.97, 8.03, 40.55], [1.92, 4.01, 39.29], [-1.77, 4.12, 39.16], [-6.07, 7.83, 39.03], [-1.96, 8.14, 38.9], [-1.96, 6.01, 37.64], [-5.97, 10.04, 37.64], [-1.96, 2.02, 37.66], [-4.03, 6.22, 36.37], [-3.79, 9.99, 36.27], [-0.02, 5.82, 36.1], [0.03, 2.13, 35.99], [-7.5, 7.98, 35.02], [-0.53, 8.14, 35.09], [-4.08, 8.11, 34.4], [-6.21, 8.09, 33.1], [-1.93, 7.84, 33.06]], "largest_force_eV_per_A": 0.045}, "notes_on_the_results": {"warnings": ["ZnIn₂Se₄'s bare levels, and so the dipole, are those of its partly filled plane, and may be far from a real surface's. So may the line-up, where the crystals hardly bond."]}, "run_times": ["structure search with the learned potential PET-MAD and D3 (128 atoms): 125 s on 16 vCPUs (Intel Xeon).", "r²SCAN+rVV10 potentials and edges of a bulk crystal in our DFT code, 2 runs (6 to 7 atoms): 4 to 6 s each on 16 vCPUs (AMD EPYC).", "HSE06 band edges of a bulk crystal in our DFT code, 2 runs (6 to 7 atoms): 10 to 12 s each on 16 vCPUs (AMD EPYC).", "r²SCAN+rVV10 relaxation of a slab in our DFT code, 3 runs (56 to 128 atoms): 72 to 359 s each on 16 vCPUs (AMD EPYC).", "r²SCAN+rVV10 single point of a slab in our DFT code, 3 runs (56 to 128 atoms): 38 to 178 s each on 16 vCPUs (AMD EPYC)."]}